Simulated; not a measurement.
{"material": "R-3m Sr₂NBr(10-14) on P2₁/c Pb₂O₃(10-1)", "family": "junctions of semiconductors and insulators", "design": {"substrate": "Pb2O3", "film": "Sr2NBr", "fit": 1}, "method": "One abrupt interface between two stoichiometric slabs in vacuum, at 0 K, with the film strained to the substrate. Indices are on the axes of each space group's standard setting. Each crystal was relaxed beforehand in r²SCAN+rVV10 in VASP. The learned potential PET-MAD ranked its faces and endings, and with D3 chose the arrangement, and but for magnetic metals and some other magnets set the film's thinning and inner displacements and each slab's far face, which DFT holds as they are. r²SCAN+rVV10 in our DFT code (PAW, 480 eV, dipole correction) relaxed up to 6 Å on each side of the interface, and the same atoms of each slab alone, for up to three pairs of endings. The values are those of the pair with the highest work of separation less the cost of its two cuts, which is the potential's less what the bare slabs gain in DFT. Band edges are those of the unstrained bulk crystals in HSE06, plus any spin–orbit shift from r²SCAN in VASP, lined up by the atoms' potentials in each slab's middle, and followed to the interface along any field there.", "check_against_measurements": {"summary": "The valence offsets were compared with published measurements on 103 pairs, whatever face was measured, and the conduction offsets on 40, many of them derived from measured gaps. They were 0.91 and 0.93 eV off (root mean square). Half of the valence offsets were within 0.38 eV, but 19 missed by over 1 eV, and the worst by 3.9 eV. Sorted afterwards, those with a face that is said to be made neutral by a partly filled plane, or with a warning of a field, did no better than predicting no change, and those with a gap of over 6 eV were about 1.2 eV off. The work and the dipole are unchecked. About a fifth of the library was added after this comparison: most of its magnets, ordered alloys and semimetals, every crystal of over 24 atoms, and those with Pr, Nd or a noble gas.", "properties": {"valence offset": {"bar": "missed, with a mean error in a change of 0.92 eV, against a bar of 0.35 and 1.76 for predicting no change", "least_change_taken_as_resolved": "0.95 eV"}, "conduction offset": {"bar": "missed, with a mean error in a change of 0.70 eV, against a bar of 0.35 and 1.42 for predicting no change", "least_change_taken_as_resolved": "0.95 eV"}}}, "known_limit": "Our DFT code often warns that a k-mesh, which is shifted off Γ, lacks the crystal's symmetry. For 107 bulk crystals with that warning, the HSE06 gaps were within 0.1 eV of VASP's. Its effect on the slabs is untested.", "warnings": ["Nothing tests how far the two crystals would react in time, or whether this interface could be grown. Other faces, endings or oxygen contents can give very different values."], "caution": "Some of these results are doubtful; see the notes after them.", "substrate": {"formula": "Pb2O3", "space_group": "P2_1/c", "lattice_lengths_A": [7.562, 5.659, 7.824], "face": "(10-1)", "cells_in_the_ending": 1, "outer_planes_before_relaxing": "O, O₂ at 0.5 Å, Pb₂ at 1.1 Å, Pb₂ at 1.5 Å", "on_the_relaxed_bare_face": "each element's outermost atom lies at a depth of 0.0 Å for O and 0.9 Å for Pb", "hse06_gap_eV": 1.99, "r2scan_rvv10_gap_without_spin_orbit_coupling_eV": 1.41, "spin_orbit_coupling_included": true, "bare_ionisation_energy_eV": 6.59, "bare_electron_affinity_eV": 4.6}, "film": {"formula": "Sr2NBr", "space_group": "R-3m", "lattice_lengths_A": [3.923, 3.923, 21.849], "face": "(10-14)", "cells_in_the_ending": 1, "outer_planes_before_relaxing": "SrNBr, Sr at 0.5 Å, SrNBr at 3.1 Å", "on_the_relaxed_bare_face": "each element's outermost atom lies at a depth of 0.0 Å for Br, 0.1 Å for Sr and 0.5 Å for N", "note": "The lattice lengths are the unstrained crystal's, and the bare levels the strained film's.", "hse06_gap_eV": 2.88, "r2scan_rvv10_gap_without_spin_orbit_coupling_eV": 2.2, "spin_orbit_coupling_included": true, "bare_ionisation_energy_eV": 3.59, "bare_electron_affinity_eV": 0.71}, "fit": "3 cells of Sr₂NBr(10-14) on 2 of Pb₂O₃(10-1), with [20-2-1] along [101], in 96.1 Å² and 224 atoms; the film is strained by −1.0% and −3.8% in the plane and +1.4% along its normal", "values": {"valence_offset_eV": 1.32, "conduction_offset_eV": 2.21, "work_of_separation_J_per_m2": 1.31, "shortest_distance_across_A": 1.48, "interface_dipole_eV": -1.68, "alignment": "staggered (type II), with the lower conduction edge in Pb₂O₃ and the higher valence edge in Sr₂NBr"}, "standard_errors": {}, "definitions": {"valence_offset_eV": "The film's valence edge less the substrate's.", "conduction_offset_eV": "The film's conduction edge less the substrate's.", "work_of_separation_J_per_m2": "The energy to part the interface into two relaxed slabs, with the film still strained.", "shortest_distance_across_A": "The shortest distance between an atom of the substrate and one of the film.", "interface_dipole_eV": "How far joining raises the film's levels against the substrate's, from where a common vacuum level puts them."}, "search": ["the learned potential PET-MAD, with D3's dispersion, relaxed 32 placings, and has a work of separation of 1.48 J/m² for this one", "Pb₂O₃ ends, before relaxing and in one cell of its face, in O, O₂ at 0.5 Å, Pb₂ at 1.1 Å, Pb₂ at 1.5 Å", "Sr₂NBr ends, before relaxing and in one cell of its face, in SrNBr, Sr at 0.5 Å, SrNBr at 3.1 Å"], "other_endings": [], "bonding": "shortest distance across 1.48 Å (N–O, the film's atom first); contacts within 1.17 times their covalent radii and 0.7 Å of both atoms' shortest: N–O 1.0 per nm² at 1.48 Å, N–Pb 1.0 per nm² at 2.30 Å, Sr–O 8.3 per nm² at 2.41–2.92 Å", "structure": {"cell_A": [[0.0, 8.49, 0.0], [-11.317, 0.0, 0.0], [0.0, 0.0, 56.0]], "symbols": "O O O Pb Pb Pb Pb O O O O O O Pb Pb Pb Pb O O O O O O Pb Pb Pb Pb O O O O O O Pb Pb Pb Pb O O O O O O Pb Pb Pb Pb O O O O O O Pb Pb Pb Pb O O O O O O Pb Pb Pb Pb O O O O O O Pb Pb Pb Pb O O O O O O Pb Pb Pb Pb O O O O O O Pb Pb Pb Pb O O O O O O Pb Pb Pb Pb O O O O O O Pb Pb Pb Pb O O O O O O Pb Pb Pb Pb O O O O O O Pb Pb Pb Pb O O O Sr N Br Sr Sr N Br Sr Sr N Br Sr Sr N Br Sr Sr N Br Sr Sr N Br Sr Sr N Br Sr Sr N Br Sr Sr N Br Sr Sr N Br Sr Sr N Br Sr Sr N Br Sr Sr N Br Sr Sr N Br Sr Sr N Br Sr Sr N Br Sr Sr N Br Sr Sr N Br Sr Sr N Br Sr Sr N Br Sr Sr N Br Sr", "substrate_atoms": 140, "positions_from_the_learned_potential_A": [[-3.43, 5.74, 7.28], [-0.67, 4.03, 7.51], [-3.62, 2.29, 7.83], [-1.53, 1.86, 8.23], [-1.59, 5.79, 8.3], [-4.38, 4.14, 8.4], [-4.35, 7.99, 8.38], [-2.13, 7.78, 8.9], [-5.36, 6.04, 9.3], [-2.62, 4.65, 9.8], [-5.31, 3.17, 10.19], [-2.24, 1.76, 10.55], [-4.9, 0.1, 10.67], [-1.41, 8.08, 11.25], [-1.43, 3.64, 11.36], [-4.21, 1.86, 11.62], [-4.19, 5.86, 11.7], [-0.73, 5.43, 12.21], [-3.35, 3.71, 12.4], [-0.38, 2.35, 12.81], [-3.21, 0.83, 13.36], [-0.52, 7.97, 13.78], [-3.55, 6.28, 14.03], [-1.36, 5.81, 14.49], [-1.39, 1.36, 14.51], [-4.27, 8.08, 14.87], [-4.3, 3.63, 14.9], [-2.11, 3.16, 15.35], [-5.14, 1.46, 15.6], [-2.45, 0.11, 16.02], [-5.28, 7.08, 16.57], [-2.31, 5.73, 16.99], [-4.94, 4.04, 17.24], [-1.47, 3.57, 17.69], [-1.44, 7.61, 17.72], [-4.22, 5.84, 18.08], [-4.19, 1.39, 18.1], [-0.72, 0.91, 18.56], [-3.35, 7.71, 18.81], [-0.38, 6.36, 19.23], [-3.21, 4.84, 19.78], [-0.52, 3.49, 20.19], [-3.55, 1.8, 20.44], [-1.36, 1.32, 20.9], [-1.39, 5.36, 20.92], [-4.27, 3.6, 21.28], [-4.3, 7.64, 21.31], [-2.11, 7.16, 21.77], [-5.14, 5.47, 22.01], [-2.45, 4.12, 22.43], [-5.28, 2.6, 22.98], [-2.31, 1.25, 23.4], [-4.9, 8.01, 23.65], [-1.56, 7.58, 23.98], [-1.42, 3.15, 24.08], [-4.22, 1.34, 24.45], [-4.24, 5.41, 24.53], [-0.72, 4.97, 25.05], [-3.28, 3.14, 25.31], [-0.39, 1.93, 25.61], [-3.26, 0.33, 26.22], [-0.6, 7.41, 27.24], [-3.42, 5.77, 26.68], [-1.37, 5.28, 27.21], [-1.41, 0.91, 27.18], [-4.27, 7.54, 27.78], [-4.34, 3.1, 27.51], [-2.49, 2.09, 28.55], [-5.42, 1.29, 28.46], [-2.19, 7.87, 30.08], [-9.09, 5.74, 7.28], [-6.33, 4.03, 7.51], [-9.28, 2.29, 7.83], [-7.19, 1.86, 8.23], [-7.25, 5.79, 8.3], [-10.04, 4.14, 8.4], [-10.01, 7.99, 8.38], [-7.79, 7.78, 8.9], [-11.02, 6.04, 9.3], [-8.28, 4.65, 9.8], [-10.97, 3.17, 10.19], [-7.9, 1.76, 10.55], [-10.55, 0.1, 10.67], [-7.07, 8.08, 11.25], [-7.09, 3.64, 11.36], [-9.87, 1.86, 11.62], [-9.85, 5.86, 11.7], [-6.38, 5.43, 12.21], [-9.0, 3.71, 12.4], [-6.04, 2.35, 12.81], [-8.87, 0.83, 13.36], [-6.18, 7.97, 13.78], [-9.21, 6.28, 14.03], [-7.02, 5.81, 14.49], [-7.05, 1.36, 14.51], [-9.93, 8.08, 14.87], [-9.96, 3.63, 14.9], [-7.77, 3.16, 15.35], [-10.8, 1.46, 15.6], [-8.11, 0.11, 16.02], [-10.94, 7.08, 16.57], [-7.97, 5.73, 16.99], [-10.6, 4.04, 17.24], [-7.13, 3.57, 17.69], [-7.1, 7.61, 17.72], [-9.88, 5.84, 18.08], [-9.85, 1.39, 18.1], [-6.38, 0.91, 18.56], [-9.0, 7.71, 18.81], [-6.04, 6.36, 19.23], [-8.87, 4.84, 19.78], [-6.18, 3.49, 20.19], [-9.21, 1.8, 20.44], [-7.02, 1.32, 20.9], [-7.05, 5.36, 20.92], [-9.93, 3.6, 21.28], [-9.96, 7.64, 21.31], [-7.77, 7.16, 21.77], [-10.8, 5.47, 22.01], [-8.11, 4.12, 22.43], [-10.94, 2.6, 22.98], [-7.97, 1.25, 23.4], [-10.65, 7.98, 23.71], [-7.12, 7.56, 24.01], [-7.11, 3.16, 24.11], [-9.87, 1.31, 24.49], [-9.87, 5.57, 24.57], [-6.48, 4.96, 25.09], [-9.02, 3.22, 25.25], [-5.96, 2.0, 25.65], [-9.0, 0.33, 26.26], [-6.07, 7.51, 26.43], [-9.32, 5.93, 27.06], [-7.1, 5.62, 27.26], [-7.08, 0.85, 27.14], [-9.89, 7.77, 28.27], [-9.86, 3.26, 27.46], [-7.96, 2.5, 28.18], [-10.92, 1.27, 28.32], [-7.74, 7.88, 28.69], [-7.87, 4.22, 48.68], [-9.76, 5.77, 48.25], [-9.76, 1.58, 48.72], [-7.87, 7.53, 48.22], [-9.75, 5.95, 45.76], [-7.87, 7.7, 45.57], [-7.87, 3.41, 45.59], [-9.75, 0.91, 45.36], [-7.87, 7.77, 42.92], [-9.75, 1.0, 42.66], [-9.75, 5.24, 42.66], [-7.87, 2.72, 42.4], [-9.75, 1.06, 40.0], [-7.87, 2.77, 39.74], [-7.87, 7.02, 39.74], [-9.75, 4.49, 39.48], [-7.87, 2.83, 37.07], [-9.75, 4.55, 36.81], [-9.75, 0.31, 36.81], [-7.87, 6.27, 36.55], [-9.74, 4.65, 34.07], [-7.91, 6.37, 33.97], [-7.89, 2.09, 33.85], [-9.74, 8.01, 33.42], [-7.72, 6.52, 30.81], [-5.9, 8.14, 31.3], [-9.75, 3.91, 30.93], [-7.61, 1.35, 30.31], [-0.32, 4.22, 48.68], [-2.21, 5.77, 48.25], [-2.21, 1.58, 48.72], [-0.32, 7.53, 48.22], [-2.21, 5.95, 45.76], [-0.32, 7.7, 45.57], [-0.32, 3.41, 45.59], [-2.21, 0.91, 45.36], [-0.32, 7.77, 42.92], [-2.21, 1.0, 42.66], [-2.21, 5.24, 42.66], [-0.32, 2.72, 42.4], [-2.21, 1.06, 40.0], [-0.32, 2.77, 39.74], [-0.32, 7.02, 39.74], [-2.21, 4.49, 39.48], [-0.32, 2.83, 37.07], [-2.21, 4.55, 36.81], [-2.21, 0.31, 36.81], [-0.32, 6.27, 36.55], [-2.21, 4.63, 34.14], [-0.29, 6.36, 33.93], [-0.28, 2.08, 33.89], [-2.2, 8.09, 33.81], [-0.47, 6.38, 31.13], [-9.93, 7.97, 30.65], [-2.28, 3.93, 31.1], [-0.5, 1.4, 30.52], [-4.09, 4.22, 48.68], [-5.98, 5.77, 48.25], [-5.98, 1.58, 48.72], [-4.1, 7.53, 48.22], [-5.98, 5.95, 45.76], [-4.1, 7.7, 45.57], [-4.1, 3.41, 45.59], [-5.98, 0.91, 45.36], [-4.1, 7.77, 42.92], [-5.98, 1.0, 42.66], [-5.98, 5.24, 42.66], [-4.1, 2.72, 42.4], [-5.98, 1.06, 40.0], [-4.1, 2.77, 39.74], [-4.1, 7.02, 39.74], [-5.98, 4.49, 39.48], [-4.1, 2.83, 37.07], [-5.98, 4.55, 36.81], [-5.98, 0.31, 36.81], [-4.1, 6.27, 36.55], [-6.0, 4.66, 34.08], [-4.08, 6.32, 34.01], [-4.11, 2.13, 33.95], [-6.0, 8.09, 33.68], [-4.05, 6.5, 31.27], [-2.18, 8.24, 31.5], [-5.91, 3.97, 30.94], [-4.05, 1.25, 30.49]], "relaxed_positions_A": [[-3.43, 5.74, 7.28], [-0.67, 4.03, 7.51], [-3.62, 2.29, 7.83], [-1.53, 1.86, 8.23], [-1.59, 5.79, 8.3], [-4.38, 4.14, 8.4], [-4.35, 7.99, 8.38], [-2.13, 7.78, 8.9], [-5.36, 6.04, 9.3], [-2.62, 4.65, 9.8], [-5.31, 3.17, 10.19], [-2.24, 1.76, 10.55], [-4.9, 0.1, 10.67], [-1.41, 8.08, 11.25], [-1.43, 3.64, 11.36], [-4.21, 1.86, 11.62], [-4.19, 5.86, 11.7], [-0.73, 5.43, 12.21], [-3.35, 3.71, 12.4], [-0.38, 2.35, 12.81], [-3.21, 0.83, 13.36], [-0.52, 7.97, 13.78], [-3.55, 6.28, 14.03], [-1.36, 5.81, 14.49], [-1.39, 1.36, 14.51], [-4.27, 8.08, 14.87], [-4.3, 3.63, 14.9], [-2.11, 3.16, 15.35], [-5.14, 1.46, 15.6], [-2.45, 0.11, 16.02], [-5.28, 7.08, 16.57], [-2.31, 5.73, 16.99], [-4.94, 4.04, 17.24], [-1.47, 3.57, 17.69], [-1.44, 7.61, 17.72], [-4.22, 5.84, 18.08], [-4.19, 1.39, 18.1], [-0.72, 0.91, 18.56], [-3.35, 7.71, 18.81], [-0.38, 6.36, 19.23], [-3.21, 4.84, 19.78], [-0.52, 3.49, 20.19], [-3.55, 1.8, 20.44], [-1.36, 1.32, 20.9], [-1.39, 5.36, 20.92], [-4.27, 3.6, 21.28], [-4.3, 7.64, 21.31], [-2.11, 7.16, 21.77], [-5.14, 5.47, 22.01], [-2.45, 4.12, 22.43], [-5.28, 2.6, 22.98], [-2.31, 1.25, 23.4], [-4.93, 8.03, 23.6], [-1.55, 7.58, 24.0], [-1.42, 3.16, 24.11], [-4.22, 1.33, 24.46], [-4.22, 5.4, 24.57], [-0.7, 4.97, 25.1], [-3.31, 3.15, 25.3], [-0.4, 1.9, 25.61], [-3.25, 0.3, 26.19], [-0.57, 7.41, 27.18], [-3.39, 5.77, 26.67], [-1.36, 5.3, 27.27], [-1.42, 0.89, 27.2], [-4.28, 7.54, 27.8], [-4.35, 3.11, 27.54], [-2.49, 2.1, 28.53], [-5.39, 1.27, 28.43], [-2.19, 7.89, 30.03], [-9.09, 5.74, 7.28], [-6.33, 4.03, 7.51], [-9.28, 2.29, 7.83], [-7.19, 1.86, 8.23], [-7.25, 5.79, 8.3], [-10.04, 4.14, 8.4], [-10.01, 7.99, 8.38], [-7.79, 7.78, 8.9], [-11.02, 6.04, 9.3], [-8.28, 4.65, 9.8], [-10.97, 3.17, 10.19], [-7.9, 1.76, 10.55], [-10.55, 0.1, 10.67], [-7.07, 8.08, 11.25], [-7.09, 3.64, 11.36], [-9.87, 1.86, 11.62], [-9.85, 5.86, 11.7], [-6.38, 5.43, 12.21], [-9.0, 3.71, 12.4], [-6.04, 2.35, 12.81], [-8.87, 0.83, 13.36], [-6.18, 7.97, 13.78], [-9.21, 6.28, 14.03], [-7.02, 5.81, 14.49], [-7.05, 1.36, 14.51], [-9.93, 8.08, 14.87], [-9.96, 3.63, 14.9], [-7.77, 3.16, 15.35], [-10.8, 1.46, 15.6], [-8.11, 0.11, 16.02], [-10.94, 7.08, 16.57], [-7.97, 5.73, 16.99], [-10.6, 4.04, 17.24], [-7.13, 3.57, 17.69], [-7.1, 7.61, 17.72], [-9.88, 5.84, 18.08], [-9.85, 1.39, 18.1], [-6.38, 0.91, 18.56], [-9.0, 7.71, 18.81], [-6.04, 6.36, 19.23], [-8.87, 4.84, 19.78], [-6.18, 3.49, 20.19], [-9.21, 1.8, 20.44], [-7.02, 1.32, 20.9], [-7.05, 5.36, 20.92], [-9.93, 3.6, 21.28], [-9.96, 7.64, 21.31], [-7.77, 7.16, 21.77], [-10.8, 5.47, 22.01], [-8.11, 4.12, 22.43], [-10.94, 2.6, 22.98], [-7.97, 1.25, 23.4], [-10.66, 8.0, 23.66], [-7.12, 7.55, 24.03], [-7.11, 3.17, 24.13], [-9.87, 1.31, 24.49], [-9.86, 5.57, 24.67], [-6.45, 4.96, 25.09], [-9.03, 3.23, 25.24], [-5.97, 1.99, 25.64], [-8.99, 0.32, 26.23], [-6.07, 7.51, 26.4], [-9.3, 5.95, 27.04], [-7.1, 5.65, 27.3], [-7.08, 0.83, 27.14], [-9.89, 7.75, 28.31], [-9.87, 3.24, 27.49], [-7.97, 2.46, 28.17], [-10.89, 1.26, 28.31], [-7.73, 7.86, 28.66], [-7.87, 4.22, 48.63], [-9.76, 5.76, 48.19], [-9.76, 1.58, 48.66], [-7.88, 7.52, 48.17], [-9.76, 5.95, 45.7], [-7.88, 7.69, 45.51], [-7.88, 3.41, 45.53], [-9.76, 0.9, 45.3], [-7.88, 7.77, 42.86], [-9.76, 0.99, 42.6], [-9.76, 5.24, 42.6], [-7.88, 2.71, 42.34], [-9.76, 1.05, 39.94], [-7.88, 2.77, 39.68], [-7.88, 7.02, 39.68], [-9.76, 4.49, 39.42], [-7.88, 2.83, 37.01], [-9.76, 4.55, 36.75], [-9.76, 0.3, 36.75], [-7.88, 6.26, 36.49], [-9.75, 4.62, 34.03], [-7.92, 6.36, 33.86], [-7.9, 2.09, 33.72], [-9.76, 8.01, 33.43], [-7.74, 6.49, 30.86], [-5.91, 8.14, 31.26], [-9.77, 3.91, 30.83], [-7.61, 1.34, 30.32], [-0.33, 4.22, 48.63], [-2.22, 5.76, 48.19], [-2.22, 1.58, 48.66], [-0.33, 7.52, 48.17], [-2.22, 5.95, 45.7], [-0.33, 7.69, 45.51], [-0.33, 3.41, 45.53], [-2.22, 0.9, 45.3], [-0.33, 7.77, 42.86], [-2.22, 0.99, 42.6], [-2.22, 5.24, 42.6], [-0.33, 2.71, 42.34], [-2.22, 1.05, 39.94], [-0.33, 2.77, 39.68], [-0.33, 7.02, 39.68], [-2.22, 4.49, 39.42], [-0.33, 2.83, 37.01], [-2.22, 4.55, 36.75], [-2.22, 0.3, 36.75], [-0.33, 6.26, 36.49], [-2.22, 4.61, 34.11], [-0.3, 6.34, 33.84], [-0.29, 2.08, 33.79], [-2.21, 8.1, 33.77], [-0.5, 6.36, 31.13], [-9.95, 7.94, 30.6], [-2.3, 3.93, 31.03], [-0.53, 1.39, 30.52], [-4.1, 4.22, 48.63], [-5.99, 5.76, 48.19], [-5.99, 1.58, 48.66], [-4.1, 7.52, 48.17], [-5.99, 5.95, 45.7], [-4.1, 7.69, 45.51], [-4.1, 3.41, 45.53], [-5.99, 0.9, 45.3], [-4.1, 7.77, 42.86], [-5.99, 0.99, 42.6], [-5.99, 5.24, 42.6], [-4.1, 2.71, 42.34], [-5.99, 1.05, 39.94], [-4.1, 2.77, 39.68], [-4.1, 7.02, 39.68], [-5.99, 4.49, 39.42], [-4.1, 2.83, 37.01], [-5.99, 4.55, 36.75], [-5.99, 0.3, 36.75], [-4.1, 6.26, 36.49], [-6.01, 4.63, 34.04], [-4.09, 6.31, 33.92], [-4.12, 2.12, 33.85], [-6.01, 8.09, 33.66], [-4.05, 6.48, 31.27], [-2.19, 8.21, 31.47], [-5.91, 3.97, 30.85], [-4.05, 1.25, 30.52]], "largest_force_eV_per_A": 0.047}, "notes_on_the_results": {"warnings": ["The joined cell has rearranged, moving an atom of O in Pb₂O₃ by 1.2 Å, and another search could end elsewhere.", "The crystals have begun to react or mix, and the values include that. These atoms have lost at least half of their shortest bonds to their own crystal, and are bonded to the other: 1 O of Pb₂O₃ (from Pb to N)."]}, "run_times": ["structure search with the learned potential PET-MAD and D3 (224 atoms): 537 s on 16 vCPUs (AMD EPYC).", "r²SCAN+rVV10 potentials and edges of a bulk crystal in our DFT code, 2 runs (4 to 20 atoms): 6 to 25 s each on 16 vCPUs (Intel Xeon).", "HSE06 band edges of a bulk crystal in our DFT code (20 atoms): 13 s on 60 vCPUs (AMD EPYC).", "HSE06 band edges of a bulk crystal in our DFT code (4 atoms): 7 s on 16 vCPUs (AMD EPYC).", "r²SCAN+rVV10 relaxation of a slab in our DFT code, 3 runs (84 to 224 atoms): 77 to 687 s each on 16 vCPUs (AMD EPYC).", "r²SCAN+rVV10 single point of a slab in our DFT code, 3 runs (84 to 224 atoms): 64 to 607 s each on 16 vCPUs (AMD EPYC)."]}